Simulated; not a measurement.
{"formula": "CaLaO(BO3)", "space_group": "Pnma", "property": "infrared spectrum", "method": {"name": "r²SCAN, from the harmonic vibrations at Γ and the Born charges", "program": "dft", "known_error": "In our tests of r²SCAN on 200 measured infrared and Raman lines of 41 crystals, half of the frequencies were within 1.6% and nine in ten within 7%, soft ones worst, but no intensity was compared with a measurement."}, "notes": ["By symmetry, the optical modes are 14Ag + 7B1g + 14B2g + 7B3g, seen in Raman spectra alone; 13B1u + 6B2u + 13B3u, seen in infrared spectra alone; and 7Au, seen in neither.", "Only a few kinds of bond are examined in naming a mode's motion, so it may also stretch others.", "The lines are at their harmonic, transverse frequencies. Stability away from Γ wasn't calculated. Intensities are areas, averaged over directions and for a mole of the formula as it's written. A relative one has the largest as 100, and is null where symmetry forbids the line. Brackets give the direction of the field that is absorbed. Only the main shares of the kinetic energy are given.", "The remaining notes are on the crystal's structure and ground state.", "The gap in r²SCAN is typically 20 to 30% too narrow, by our tests."], "caution": "Some of these results are doubtful; see the notes after them.", "structure": {"cell": {"a": 10.615, "b": 3.788, "c": 10.026}, "sites": [["Ca", "4c", 0.0764, 0.25, 0.1904], ["La", "4c", 0.1293, 0.25, 0.5802], ["B", "4c", 0.1875, 0.25, 0.872], ["O", "4c", 0.0621, 0.25, 0.8327], ["O", "4c", 0.2179, 0.25, 0.0065], ["O", "4c", 0.2813, 0.25, 0.7746], ["O", "4c", 0.4938, 0.25, 0.1072]], "relaxed_in": "r²SCAN", "starting_structure": "a guess, made by putting other elements into another crystal's structure, and relaxing or resizing it with learned potentials"}, "values": {"infrared_active_lines": 32, "strongest_line_cm-1": 1189, "its_intensity_km_per_mol": 1100, "total_intensity_km_per_mol": 5627, "highest_polar_longitudinal_frequency_cm-1": 1323, "lines": [{"frequency_cm-1": 60, "symmetry": "Au", "relative_intensity": null, "raman_active": false, "kinetic_energy": "La 79%, O 16%"}, {"frequency_cm-1": 72, "symmetry": "Ag", "relative_intensity": null, "raman_active": true, "kinetic_energy": "La 74%, O 17%"}, {"frequency_cm-1": 80, "symmetry": "B1g", "relative_intensity": null, "raman_active": true, "kinetic_energy": "La 48%, O 27%, Ca 23%"}, {"frequency_cm-1": 84, "symmetry": "B3u (∥ a)", "relative_intensity": 0, "raman_active": false, "kinetic_energy": "La 64%, Ca 19%, O 16%"}, {"frequency_cm-1": 99, "symmetry": "B1u (∥ c)", "relative_intensity": 0, "raman_active": false, "kinetic_energy": "La 83%"}, {"frequency_cm-1": 100, "symmetry": "B2g", "relative_intensity": null, "raman_active": true, "kinetic_energy": "La 81%"}, {"frequency_cm-1": 101, "symmetry": "B3g", "relative_intensity": null, "raman_active": true, "kinetic_energy": "La 50%, Ca 25%, O 21%"}, {"frequency_cm-1": 109, "symmetry": "B3g", "relative_intensity": null, "raman_active": true, "kinetic_energy": "O 78%, La 17%", "motion": "turns BO₃ groups"}, {"frequency_cm-1": 111, "symmetry": "Au", "relative_intensity": null, "raman_active": false, "kinetic_energy": "O 63%, Ca 29%"}, {"frequency_cm-1": 111, "symmetry": "B2u (∥ b)", "relative_intensity": 17, "raman_active": false, "kinetic_energy": "O 70%, Ca 25%"}, {"frequency_cm-1": 112, "symmetry": "Au", "relative_intensity": null, "raman_active": false, "kinetic_energy": "Ca 49%, O 46%"}, {"frequency_cm-1": 116, "symmetry": "B1g", "relative_intensity": null, "raman_active": true, "kinetic_energy": "O 70%, Ca 27%", "motion": "turns BO₃ groups"}, {"frequency_cm-1": 125, "symmetry": "B3g", "relative_intensity": null, "raman_active": true, "kinetic_energy": "Ca 62%, La 23%"}, {"frequency_cm-1": 127, "symmetry": "B2u (∥ b)", "relative_intensity": 1, "raman_active": false, "kinetic_energy": "Ca 43%, La 35%, O 19%"}, {"frequency_cm-1": 132, "symmetry": "Ag", "relative_intensity": null, "raman_active": true, "kinetic_energy": "La 39%, O 29%, Ca 28%"}, {"frequency_cm-1": 134, "symmetry": "B1g", "relative_intensity": null, "raman_active": true, "kinetic_energy": "La 41%, Ca 36%, O 19%"}, {"frequency_cm-1": 144, "symmetry": "B3u (∥ a)", "relative_intensity": 0, "raman_active": false, "kinetic_energy": "Ca 37%, O 28%, La 27%"}, {"frequency_cm-1": 157, "symmetry": "Ag", "relative_intensity": null, "raman_active": true, "kinetic_energy": "Ca 58%, O 21%, La 15%"}, {"frequency_cm-1": 168, "symmetry": "B1u (∥ c)", "relative_intensity": 3, "raman_active": false, "kinetic_energy": "Ca 59%, La 29%"}, {"frequency_cm-1": 172, "symmetry": "B2g", "relative_intensity": null, "raman_active": true, "kinetic_energy": "La 58%, Ca 26%"}, {"frequency_cm-1": 184, "symmetry": "Ag", "relative_intensity": null, "raman_active": true, "kinetic_energy": "O 71%", "motion": "shifts BO₃ groups"}, {"frequency_cm-1": 185, "symmetry": "B1u (∥ c)", "relative_intensity": 9, "raman_active": false, "kinetic_energy": "O 63%", "motion": "shifts BO₃ groups"}, {"frequency_cm-1": 187, "symmetry": "B3u (∥ a)", "relative_intensity": 4, "raman_active": false, "kinetic_energy": "O 48%, Ca 27%, La 21%", "motion": "stretches La–O"}, {"frequency_cm-1": 188, "symmetry": "B2g", "relative_intensity": null, "raman_active": true, "kinetic_energy": "O 49%, La 26%, Ca 19%"}, {"frequency_cm-1": 199, "symmetry": "B1g", "relative_intensity": null, "raman_active": true, "kinetic_energy": "O 84%", "motion": "stretches La–O"}, {"frequency_cm-1": 201, "symmetry": "Au", "relative_intensity": null, "raman_active": false, "kinetic_energy": "O 82%", "motion": "stretches La–O"}, {"frequency_cm-1": 202, "symmetry": "B3g", "relative_intensity": null, "raman_active": true, "kinetic_energy": "O 87%", "motion": "turns BO₃ groups"}, {"frequency_cm-1": 205, "symmetry": "B2u (∥ b)", "relative_intensity": 15, "raman_active": false, "kinetic_energy": "O 91%", "motion": "turns BO₃ groups"}, {"frequency_cm-1": 220, "symmetry": "B2g", "relative_intensity": null, "raman_active": true, "kinetic_energy": "O 54%, Ca 41%"}, {"frequency_cm-1": 236, "symmetry": "B3u (∥ a)", "relative_intensity": 43, "raman_active": false, "kinetic_energy": "O 67%", "motion": "shifts BO₃ groups"}, {"frequency_cm-1": 237, "symmetry": "B1u (∥ c)", "relative_intensity": 10, "raman_active": false, "kinetic_energy": "O 86%", "motion": "turns BO₃ groups"}, {"frequency_cm-1": 237, "symmetry": "Au", "relative_intensity": null, "raman_active": false, "kinetic_energy": "O 78%", "motion": "turns BO₃ groups"}, {"frequency_cm-1": 239, "symmetry": "Ag", "relative_intensity": null, "raman_active": true, "kinetic_energy": "O 48%, La 38%", "motion": "stretches La–O"}, {"frequency_cm-1": 240, "symmetry": "B2u (∥ b)", "relative_intensity": 16, "raman_active": false, "kinetic_energy": "O 81%", "motion": "turns BO₃ groups"}, {"frequency_cm-1": 241, "symmetry": "B3g", "relative_intensity": null, "raman_active": true, "kinetic_energy": "O 82%", "motion": "turns BO₃ groups"}, {"frequency_cm-1": 242, "symmetry": "B1g", "relative_intensity": null, "raman_active": true, "kinetic_energy": "O 82%", "motion": "turns BO₃ groups"}, {"frequency_cm-1": 244, "symmetry": "Ag", "relative_intensity": null, "raman_active": true, "kinetic_energy": "O 62%, La 22%", "motion": "shifts BO₃ groups"}, {"frequency_cm-1": 251, "symmetry": "B2g", "relative_intensity": null, "raman_active": true, "kinetic_energy": "O 45%, Ca 45%"}, {"frequency_cm-1": 260, "symmetry": "B1u (∥ c)", "relative_intensity": 12, "raman_active": false, "kinetic_energy": "O 63%, Ca 22%"}, {"frequency_cm-1": 264, "symmetry": "B3u (∥ a)", "relative_intensity": 0, "raman_active": false, "kinetic_energy": "O 85%", "motion": "turns BO₃ groups"}, {"frequency_cm-1": 271, "symmetry": "B2g", "relative_intensity": null, "raman_active": true, "kinetic_energy": "O 55%, Ca 26%"}, {"frequency_cm-1": 303, "symmetry": "B1u (∥ c)", "relative_intensity": 19, "raman_active": false, "kinetic_energy": "Ca 64%, O 30%"}, {"frequency_cm-1": 303, "symmetry": "B3u (∥ a)", "relative_intensity": 8, "raman_active": false, "kinetic_energy": "Ca 76%"}, {"frequency_cm-1": 309, "symmetry": "Ag", "relative_intensity": null, "raman_active": true, "kinetic_energy": "Ca 64%, O 32%"}, {"frequency_cm-1": 330, "symmetry": "B2g", "relative_intensity": null, "raman_active": true, "kinetic_energy": "O 55%, La 16%, B 16%", "motion": "shifts BO₃ groups"}, {"frequency_cm-1": 349, "symmetry": "Ag", "relative_intensity": null, "raman_active": true, "kinetic_energy": "O 94%", "motion": "stretches La–O"}, {"frequency_cm-1": 364, "symmetry": "B2g", "relative_intensity": null, "raman_active": true, "kinetic_energy": "O 92%", "motion": "stretches La–O"}, {"frequency_cm-1": 366, "symmetry": "B2u (∥ b)", "relative_intensity": 45, "raman_active": false, "kinetic_energy": "O 95%", "motion": "stretches La–O"}, {"frequency_cm-1": 367, "symmetry": "Au", "relative_intensity": null, "raman_active": false, "kinetic_energy": "O 96%", "motion": "stretches La–O"}, {"frequency_cm-1": 413, "symmetry": "B3g", "relative_intensity": null, "raman_active": true, "kinetic_energy": "O 98%", "motion": "stretches La–O"}, {"frequency_cm-1": 413, "symmetry": "B1g", "relative_intensity": null, "raman_active": true, "kinetic_energy": "O 99%", "motion": "stretches La–O"}, {"frequency_cm-1": 436, "symmetry": "B1u (∥ c)", "relative_intensity": 31, "raman_active": false, "kinetic_energy": "O 94%", "motion": "stretches La–O"}, {"frequency_cm-1": 450, "symmetry": "B3u (∥ a)", "relative_intensity": 25, "raman_active": false, "kinetic_energy": "O 90%", "motion": "stretches La–O"}, {"frequency_cm-1": 453, "symmetry": "B3u (∥ a)", "relative_intensity": 0, "raman_active": false, "kinetic_energy": "O 91%", "motion": "stretches La–O"}, {"frequency_cm-1": 496, "symmetry": "Ag", "relative_intensity": null, "raman_active": true, "kinetic_energy": "O 94%"}, {"frequency_cm-1": 504, "symmetry": "B1u (∥ c)", "relative_intensity": 0, "raman_active": false, "kinetic_energy": "O 83%", "motion": "stretches La–O"}, {"frequency_cm-1": 506, "symmetry": "B2g", "relative_intensity": null, "raman_active": true, "kinetic_energy": "O 90%"}, {"frequency_cm-1": 573, "symmetry": "B3u (∥ a)", "relative_intensity": 0, "raman_active": false, "kinetic_energy": "O 93%", "motion": "bends BO₃ groups"}, {"frequency_cm-1": 583, "symmetry": "B1u (∥ c)", "relative_intensity": 0, "raman_active": false, "kinetic_energy": "O 92%", "motion": "bends BO₃ groups"}, {"frequency_cm-1": 583, "symmetry": "Ag", "relative_intensity": null, "raman_active": true, "kinetic_energy": "O 93%", "motion": "bends BO₃ groups"}, {"frequency_cm-1": 584, "symmetry": "B2g", "relative_intensity": null, "raman_active": true, "kinetic_energy": "O 94%", "motion": "bends BO₃ groups"}, {"frequency_cm-1": 601, "symmetry": "B1u (∥ c)", "relative_intensity": 0, "raman_active": false, "kinetic_energy": "O 92%", "motion": "bends BO₃ groups"}, {"frequency_cm-1": 605, "symmetry": "Ag", "relative_intensity": null, "raman_active": true, "kinetic_energy": "O 92%", "motion": "bends BO₃ groups"}, {"frequency_cm-1": 606, "symmetry": "B3u (∥ a)", "relative_intensity": 0, "raman_active": false, "kinetic_energy": "O 93%", "motion": "bends BO₃ groups"}, {"frequency_cm-1": 610, "symmetry": "B2g", "relative_intensity": null, "raman_active": true, "kinetic_energy": "O 93%", "motion": "bends BO₃ groups"}, {"frequency_cm-1": 743, "symmetry": "Au", "relative_intensity": null, "raman_active": false, "kinetic_energy": "B 81%, O 19%", "motion": "bends BO₃ groups"}, {"frequency_cm-1": 744, "symmetry": "B2u (∥ b)", "relative_intensity": 10, "raman_active": false, "kinetic_energy": "B 81%, O 19%", "motion": "bends BO₃ groups"}, {"frequency_cm-1": 744, "symmetry": "B1g", "relative_intensity": null, "raman_active": true, "kinetic_energy": "B 81%, O 19%", "motion": "bends BO₃ groups"}, {"frequency_cm-1": 744, "symmetry": "B3g", "relative_intensity": null, "raman_active": true, "kinetic_energy": "B 81%, O 19%", "motion": "bends BO₃ groups"}, {"frequency_cm-1": 899, "symmetry": "B1u (∥ c)", "relative_intensity": 0, "raman_active": false, "kinetic_energy": "O 99%", "motion": "stretches B–O symmetrically"}, {"frequency_cm-1": 900, "symmetry": "B2g", "relative_intensity": null, "raman_active": true, "kinetic_energy": "O 99%", "motion": "stretches B–O symmetrically"}, {"frequency_cm-1": 902, "symmetry": "B3u (∥ a)", "relative_intensity": 0, "raman_active": false, "kinetic_energy": "O 100%", "motion": "stretches B–O symmetrically"}, {"frequency_cm-1": 903, "symmetry": "Ag", "relative_intensity": null, "raman_active": true, "kinetic_energy": "O 100%", "motion": "stretches B–O symmetrically"}, {"frequency_cm-1": 1173, "symmetry": "B3u (∥ a)", "relative_intensity": 89, "raman_active": false, "kinetic_energy": "B 75%, O 25%", "motion": "stretches B–O antisymmetrically"}, {"frequency_cm-1": 1175, "symmetry": "Ag", "relative_intensity": null, "raman_active": true, "kinetic_energy": "B 76%, O 24%", "motion": "stretches B–O antisymmetrically"}, {"frequency_cm-1": 1189, "symmetry": "B1u (∥ c)", "relative_intensity": 100, "raman_active": false, "kinetic_energy": "B 76%, O 24%", "motion": "stretches B–O antisymmetrically"}, {"frequency_cm-1": 1218, "symmetry": "Ag", "relative_intensity": null, "raman_active": true, "kinetic_energy": "B 76%, O 24%", "motion": "stretches B–O antisymmetrically"}, {"frequency_cm-1": 1252, "symmetry": "B2g", "relative_intensity": null, "raman_active": true, "kinetic_energy": "B 72%, O 28%", "motion": "stretches B–O antisymmetrically"}, {"frequency_cm-1": 1254, "symmetry": "B1u (∥ c)", "relative_intensity": 32, "raman_active": false, "kinetic_energy": "B 72%, O 28%", "motion": "stretches B–O antisymmetrically"}, {"frequency_cm-1": 1262, "symmetry": "B2g", "relative_intensity": null, "raman_active": true, "kinetic_energy": "B 74%, O 26%", "motion": "stretches B–O antisymmetrically"}, {"frequency_cm-1": 1301, "symmetry": "B3u (∥ a)", "relative_intensity": 17, "raman_active": false, "kinetic_energy": "B 73%, O 27%", "motion": "stretches B–O antisymmetrically"}]}, "ground_state": {"method": "r²SCAN", "program": "dft", "energy_above_hull_meV_per_atom": 29, "magnetic_order": "none"}, "notes_on_the_results": {"notes": ["The second strongest line, at 1173 cm⁻¹, is 89% as strong as the strongest, so a small error could make them change places.", "The Born charges, as means over directions and each element's atoms, are 2.44 for Ca, 3.84 for La, 1.99 for B and −2.07 for O. A line's dipole needn't follow from the mean Born charges, since their principal values run from 0.31 to 3.33 for B and from −2.97 to −1.23 for O."]}, "run_times": {"this_property": ["r²SCAN DFPT Γ-point phonons, permittivity and Born charges with their ground state (28 atoms, 24 k-points, further k-points of its own for the field's response): 54 s on 16 vCPUs (AMD EPYC)."]}}